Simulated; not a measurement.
{"series": "Ordered monolayers: R = butyl; bare WC(0001), ending in W; 5.47 molecules per nm²", "what_changes": "the head", "about": "These values are gathered from the members' own records, and the series may have further members that aren't given here. A pair of members is compared in the methods that have both. The methods disagree on it if two put it in opposite orders, each by more than any stated margin, and it's otherwise too close to tell if one is within that margin. Signs are counted likewise. A percentage is null where the mean size is within the margin. Agreement between methods doesn't show that they're right.", "quantities": [{"quantity": "the energy of the equation, per molecule, in eV", "methods_and_checks": ["Plane-wave PAW DFT in VASP 6.6.1, at 0 K with no vibrations. rev-vdW-DF2 relaxed the structures, and r²SCAN+rVV10, optB88-vdW and BEEF-vdW are single points on those. These calculations missed our marks against measured monolayers, as their changes of work function are off by 69 to 87%, mostly too negative, and their energies are unchecked. A second, harder search of 55 random layers found a packing over 0.1 eV lower for 3 of them, by up to 0.3 eV (16%). It moved their changes of work function, which depend strongly on the packing, by about 0.14 eV (12%) on average, and by up to 1.6 eV."], "members": [{"member": "R–COOH → RCOO* + ½ H₂", "note": "A carboxylate has bent over, and binds through its carbon too, with two single C–O bonds. Its dipole is unlike the upright form's.", "rev-vdW-DF2": -2.4, "r²SCAN+rVV10": -2.42, "optB88-vdW": -2.58, "BEEF-vdW": -1.73}, {"member": "R–NH₂ → RNH₂*", "rev-vdW-DF2": -1.29, "r²SCAN+rVV10": -1.32, "optB88-vdW": -1.41, "BEEF-vdW": -0.89}], "agreement": {"margin": 0.1, "all methods": {"on_each_member's_sign": {"agree": 2, "disagree": 0}, "on_each_pair's_order": {"agree": 1, "disagree": 0}}, "r²SCAN+rVV10 against rev-vdW-DF2": {"on_each_member's_sign": {"agree": 2, "disagree": 0}, "on_each_pair's_order": {"agree": 1, "disagree": 0}, "mean_difference": -0.025, "mean_absolute_difference_as_percent_of_the_mean_size": 1.4, "mean_absolute_difference_in_changes_between_members_as_percent_of_their_mean_size": 0.9}, "optB88-vdW against rev-vdW-DF2": {"on_each_member's_sign": {"agree": 2, "disagree": 0}, "on_each_pair's_order": {"agree": 1, "disagree": 0}, "mean_difference": -0.15, "mean_absolute_difference_as_percent_of_the_mean_size": 8.1, "mean_absolute_difference_in_changes_between_members_as_percent_of_their_mean_size": 5.4}, "BEEF-vdW against rev-vdW-DF2": {"on_each_member's_sign": {"agree": 2, "disagree": 0}, "on_each_pair's_order": {"agree": 1, "disagree": 0}, "mean_difference": 0.535, "mean_absolute_difference_as_percent_of_the_mean_size": 29.0, "mean_absolute_difference_in_changes_between_members_as_percent_of_their_mean_size": 24.3}}}, {"quantity": "the change of work function, in eV", "methods_and_checks": ["Plane-wave PAW DFT in VASP 6.6.1, at 0 K with no vibrations. rev-vdW-DF2 relaxed the structures, and r²SCAN+rVV10, optB88-vdW and BEEF-vdW are single points on those. These calculations missed our marks against measured monolayers, as their changes of work function are off by 69 to 87%, mostly too negative, and their energies are unchecked. A second, harder search of 55 random layers found a packing over 0.1 eV lower for 3 of them, by up to 0.3 eV (16%). It moved their changes of work function, which depend strongly on the packing, by about 0.14 eV (12%) on average, and by up to 1.6 eV."], "members": [{"member": "R–COOH → RCOO* + ½ H₂", "note": "A carboxylate has bent over, and binds through its carbon too, with two single C–O bonds. Its dipole is unlike the upright form's.", "rev-vdW-DF2": -1.24, "r²SCAN+rVV10": -1.41, "optB88-vdW": -1.18, "BEEF-vdW": -1.15}, {"member": "R–NH₂ → RNH₂*", "rev-vdW-DF2": -3.07, "r²SCAN+rVV10": -3.23, "optB88-vdW": -3.07, "BEEF-vdW": -3.02}], "agreement": {"margin": 0.3, "all methods": {"on_each_member's_sign": {"agree": 2, "disagree": 0}, "on_each_pair's_order": {"agree": 1, "disagree": 0}}, "r²SCAN+rVV10 against rev-vdW-DF2": {"on_each_member's_sign": {"agree": 2, "disagree": 0}, "on_each_pair's_order": {"agree": 1, "disagree": 0}, "mean_difference": -0.165, "mean_absolute_difference_as_percent_of_the_mean_size": 7.7, "mean_absolute_difference_in_changes_between_members_as_percent_of_their_mean_size": 0.5}, "optB88-vdW against rev-vdW-DF2": {"on_each_member's_sign": {"agree": 2, "disagree": 0}, "on_each_pair's_order": {"agree": 1, "disagree": 0}, "mean_difference": 0.03, "mean_absolute_difference_as_percent_of_the_mean_size": 1.4, "mean_absolute_difference_in_changes_between_members_as_percent_of_their_mean_size": 3.3}, "BEEF-vdW against rev-vdW-DF2": {"on_each_member's_sign": {"agree": 2, "disagree": 0}, "on_each_pair's_order": {"agree": 1, "disagree": 0}, "mean_difference": 0.07, "mean_absolute_difference_as_percent_of_the_mean_size": 3.2, "mean_absolute_difference_in_changes_between_members_as_percent_of_their_mean_size": 2.2}}}]}